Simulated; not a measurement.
{"material": "Fm-3m NiO(100) on F-43m InP(100)", "family": "junctions of semiconductors and insulators", "design": {"substrate": "InP", "film": "NiO", "fit": 1}, "method": "One abrupt interface between two stoichiometric slabs in vacuum, at 0 K, with the film strained to the substrate. Indices are on the axes of each space group's standard setting. Each crystal was relaxed beforehand in r²SCAN+rVV10 in VASP. The learned potential PET-MAD ranked its faces and endings, and with D3 chose the arrangement, and but for magnetic metals and some other magnets set the film's thinning and inner displacements and each slab's far face, which DFT holds as they are. r²SCAN+rVV10 in our DFT code (PAW, 480 eV, dipole correction) relaxed up to 6 Å on each side of the interface, and the same atoms of each slab alone, for up to three pairs of endings. The values are those of the pair with the highest work of separation less the cost of its two cuts, which is the potential's less what the bare slabs gain in DFT. Band edges are those of the unstrained bulk crystals in HSE06, plus any spin–orbit shift from r²SCAN in VASP, lined up by the atoms' potentials in each slab's middle, and followed to the interface along any field there.", "check_against_measurements": {"summary": "The valence offsets were compared with published measurements on 103 pairs, whatever face was measured, and the conduction offsets on 40, many of them derived from measured gaps. They were 0.91 and 0.93 eV off (root mean square). Half of the valence offsets were within 0.38 eV, but 19 missed by over 1 eV, and the worst by 3.9 eV. Sorted afterwards, those with a face that is said to be made neutral by a partly filled plane, or with a warning of a field, did no better than predicting no change, and those with a gap of over 6 eV were about 1.2 eV off. The work and the dipole are unchecked. About a fifth of the library was added after this comparison: most of its magnets, ordered alloys and semimetals, every crystal of over 24 atoms, and those with Pr, Nd or a noble gas.", "properties": {"valence offset": {"bar": "missed, with a mean error in a change of 0.92 eV, against a bar of 0.35 and 1.76 for predicting no change", "least_change_taken_as_resolved": "0.95 eV"}, "conduction offset": {"bar": "missed, with a mean error in a change of 0.70 eV, against a bar of 0.35 and 1.42 for predicting no change", "least_change_taken_as_resolved": "0.95 eV"}}}, "known_limit": "Our DFT code often warns that a k-mesh, which is shifted off Γ, lacks the crystal's symmetry. For 107 bulk crystals with that warning, the HSE06 gaps were within 0.1 eV of VASP's. Its effect on the slabs is untested.", "warnings": ["HSE06 can miss a magnet's gap by over 1 eV. It makes those of iron(III)'s and chromium(III)'s oxides too wide, and those of manganese(II)'s compounds too narrow.", "Nothing tests how far the two crystals would react in time, or whether this interface could be grown. Other faces, endings or oxygen contents can give very different values."], "caution": "Some of these results are doubtful; see the notes after them.", "substrate": {"formula": "InP", "space_group": "F-43m", "lattice_lengths_A": [5.886, 5.886, 5.886], "face": "(100)", "cells_in_the_ending": 2, "outer_planes_before_relaxing": "In, P₂ at 1.5 Å, In₂ at 2.9 Å", "on_the_relaxed_bare_face": "each element's outermost atom lies at a depth of 0.0 Å for In and 0.3 Å for P", "hse06_gap_eV": 1.38, "r2scan_rvv10_gap_without_spin_orbit_coupling_eV": 1.06, "spin_orbit_coupling_included": true, "bare_ionisation_energy_eV": 5.14, "bare_electron_affinity_eV": 3.76}, "film": {"formula": "NiO", "space_group": "Fm-3m", "lattice_lengths_A": [4.149, 4.149, 4.149], "face": "(100)", "cells_in_the_ending": 1, "outer_planes_before_relaxing": "Ni₂O₂, Ni₂O₂ at 2.1 Å", "on_the_relaxed_bare_face": "each element's outermost atom lies at a depth of 0.0 Å for O and 0.0 Å for Ni", "space_group_note": "The group is that without the spins. The cell was relaxed in a magnetic order of lower symmetry.", "note": "The lattice lengths are the unstrained crystal's, and the bare levels the strained film's.", "hse06_gap_eV": 4.63, "r2scan_rvv10_gap_without_spin_orbit_coupling_eV": 2.4, "spin_orbit_coupling_included": false, "bare_ionisation_energy_eV": 6.06, "bare_electron_affinity_eV": 1.44}, "fit": "2 cells of NiO(100) on 2 of InP(100), with [011] along [001], in 34.6 Å² and 104 atoms; the film is strained by +0.4% and +0.2% in the plane and +0.1% along its normal", "values": {"valence_offset_eV": -1.14, "conduction_offset_eV": 2.11, "work_of_separation_J_per_m2": 1.05, "shortest_distance_across_A": 2.21, "interface_dipole_eV": -0.22, "alignment": "straddling (type I), with the lower conduction edge in InP and the higher valence edge in InP"}, "standard_errors": {}, "definitions": {"valence_offset_eV": "The film's valence edge less the substrate's.", "conduction_offset_eV": "The film's conduction edge less the substrate's.", "work_of_separation_J_per_m2": "The energy to part the interface into two relaxed slabs, with the film still strained.", "shortest_distance_across_A": "The shortest distance between an atom of the substrate and one of the film.", "interface_dipole_eV": "How far joining raises the film's levels against the substrate's, from where a common vacuum level puts them."}, "search": ["the learned potential PET-MAD, with D3's dispersion, relaxed 32 placings of 2 pairs of endings, and has a work of separation of 0.82 J/m² for this one", "InP(100) is made neutral by a partly filled outer plane, and ends, before relaxing and in 2 cells of its face, in In, P₂ at 1.5 Å, In₂ at 2.9 Å", "NiO ends, before relaxing and in one cell of its face, in Ni₂O₂, Ni₂O₂ at 2.1 Å", "the potential has no spin, and was given Mg in place of Ni"], "other_endings": ["in the same DFT with InP ending in P, In₂ at 1.5 Å, P₂ at 2.9 Å, which ranks 0.90 J/m² behind: valence offset +0.07 eV, conduction offset +3.32 eV, dipole −0.43 eV and work of separation 0.49 J/m², with a bare ionisation energy of 6.56 eV for InP and Ni–P nearest across (its joined cell's furthest atom, of P, moved 0.77 Å; less sure, for states deep in a bare slab's gap)"], "bonding": "shortest distance across 2.21 Å (O–In, the film's atom first); contacts within 1.17 times their covalent radii and 0.7 Å of both atoms' shortest: O–In 2.9 per nm² at 2.21 Å, Ni–P 5.8 per nm² at 2.66 Å", "magnetism": ["bulk NiO is antiferromagnetic, with 1.6 µB on Ni, which came lowest from 3 collinear starts in VASP's r²SCAN before it was relaxed, by 170 meV for each magnetic atom; longer and non-collinear orders weren't tried, and the real crystal's may differ", "in our DFT code's spheres, which differ from VASP's, its magnetic atoms nearest the interface have 1.5 µB on Ni, against 1.6 µB on Ni at the bare face; inside the slab they have 1.6 µB on Ni", "NiO's cells are counted as magnetic ones, and its slab's moments needn't cancel", "with spins started as in the bulk, the joined cell has 0.0 µB, and its parts 0.0"], "moments_of_the_structures_atoms_bohr_magnetons": [-0.0, -0.0, 0.0, -0.0, 0.0, -0.0, 0.0, -0.0, 0.0, -0.0, 0.0, 0.0, -0.0, -0.0, 0.0, -0.0, 0.0, -0.0, 0.0, 0.0, -0.0, -0.0, 0.0, -0.0, 0.0, -0.0, 0.0, 0.0, -0.0, -0.02, 0.03, 0.0, 1.57, 0.06, -1.57, -0.06, 1.58, -0.03, -1.58, 0.03, 1.57, 0.0, -1.57, -0.0, 1.57, -0.0, -1.57, 0.0, 1.57, -0.0, -1.57, 0.0, 1.57, -0.0, -1.57, -0.0, 1.57, -0.01, -1.56, 0.01, 1.56, 0.05, -1.56, -0.01, 1.52, -0.06, -1.54, 0.06, 1.57, 0.06, -1.57, -0.06, 1.58, -0.03, -1.58, 0.03, 1.57, 0.0, -1.57, -0.0, 1.57, -0.0, -1.57, 0.0, 1.57, -0.0, -1.57, 0.0, 1.57, 0.0, -1.57, 0.0, 1.56, 0.01, -1.57, 0.01, 1.57, 0.0, -1.56, -0.05, 1.54, -0.06, -1.52, 0.03], "structure": {"cell_A": [[4.162, 4.162, 0.0], [-4.162, 4.162, 0.0], [0.0, 0.0, 53.76]], "symbols": "In P P In In P P In In P P In In P P In In P P In In P P In In P P In In P P In Ni O Ni O Ni O Ni O Ni O Ni O Ni O Ni O Ni O Ni O Ni O Ni O Ni O Ni O Ni O Ni O Ni O Ni O Ni O Ni O Ni O Ni O Ni O Ni O Ni O Ni O Ni O Ni O Ni O Ni O Ni O Ni O Ni O Ni O Ni O Ni O", "substrate_atoms": 32, "positions_from_the_learned_potential_A": [[-0.0, 0.0, 6.54], [0.0, 5.95, 6.75], [0.0, 2.39, 6.75], [-2.08, 6.24, 8.3], [2.08, 6.24, 8.3], [-2.09, 4.16, 9.79], [2.09, 4.16, 9.79], [-0.0, 0.0, 11.25], [0.0, 4.16, 11.25], [-0.0, 6.24, 12.73], [0.0, 2.08, 12.73], [2.08, 2.08, 14.2], [-2.08, 2.08, 14.2], [-2.08, 4.16, 15.67], [2.08, 4.16, 15.67], [-0.0, 0.0, 17.14], [0.0, 4.16, 17.14], [-0.0, 6.24, 18.61], [0.0, 2.08, 18.61], [2.08, 2.08, 20.08], [-2.08, 2.08, 20.08], [-2.08, 4.16, 21.55], [2.08, 4.16, 21.55], [-0.0, 0.0, 23.03], [0.0, 4.16, 23.03], [-0.0, 6.23, 24.5], [-0.0, 2.09, 24.5], [2.08, 2.08, 25.97], [2.08, 6.24, 25.97], [-2.37, 4.16, 27.5], [2.38, 4.16, 27.5], [0.0, 4.15, 27.94], [-0.0, 2.08, 47.2], [4.16, 4.16, 47.22], [-2.08, 4.16, 47.2], [2.08, 6.24, 47.22], [4.16, 4.16, 45.11], [-2.09, 4.16, 45.09], [2.08, 6.25, 45.11], [-0.01, 2.08, 45.09], [-2.08, 4.16, 43.01], [2.08, 6.25, 42.99], [-0.0, 2.08, 43.01], [4.16, 4.17, 42.99], [-2.08, 2.09, 40.9], [-0.0, 2.09, 40.9], [-0.0, 0.0, 40.9], [-2.08, 4.17, 40.9], [-0.0, 2.08, 38.83], [-0.0, 0.0, 38.83], [-2.08, 4.16, 38.83], [-2.08, 2.08, 38.83], [-4.16, 4.16, 36.75], [-2.08, 4.16, 36.75], [-2.08, 2.08, 36.75], [0.0, 2.08, 36.75], [-2.08, 4.16, 34.64], [2.08, 6.24, 34.67], [0.0, 2.08, 34.65], [0.0, 8.32, 34.66], [2.08, 6.24, 32.54], [0.0, 2.09, 32.57], [0.0, 8.32, 32.56], [-2.06, 4.16, 32.57], [0.0, 2.03, 30.49], [0.0, 8.32, 30.53], [-2.14, 4.16, 30.35], [2.08, 6.24, 30.48], [2.08, 4.16, 47.2], [2.08, 2.08, 47.22], [-0.0, 6.24, 47.2], [-0.0, 4.16, 47.22], [2.08, 2.08, 45.11], [-0.01, 6.24, 45.09], [-0.01, 4.16, 45.11], [2.08, 4.16, 45.09], [-0.0, 6.25, 43.01], [-0.0, 4.16, 42.99], [2.08, 4.16, 43.01], [2.08, 2.08, 42.99], [-0.0, 4.17, 40.9], [2.08, 4.17, 40.9], [2.08, 2.09, 40.9], [-0.0, 6.25, 40.9], [2.08, 4.16, 38.83], [2.08, 2.08, 38.83], [-0.0, 6.24, 38.83], [-0.0, 4.16, 38.83], [-2.08, 6.24, 36.75], [0.0, 6.24, 36.75], [0.0, 4.16, 36.75], [2.08, 4.16, 36.75], [0.0, 6.24, 34.65], [0.0, 4.16, 34.67], [2.08, 4.16, 34.64], [-2.08, 6.24, 34.67], [0.0, 4.16, 32.56], [2.07, 4.16, 32.57], [-2.08, 6.24, 32.54], [0.0, 6.22, 32.57], [2.14, 4.16, 30.35], [-2.08, 6.24, 30.48], [0.0, 6.28, 30.49], [0.0, 4.16, 30.27]], "relaxed_positions_A": [[-0.0, 0.0, 6.54], [0.0, 5.95, 6.75], [0.0, 2.39, 6.75], [-2.08, 6.24, 8.3], [2.08, 6.24, 8.3], [-2.09, 4.16, 9.79], [2.09, 4.16, 9.79], [0.0, 0.0, 11.25], [0.0, 4.16, 11.25], [0.0, 6.24, 12.73], [0.0, 2.08, 12.73], [2.08, 2.08, 14.2], [-2.08, 2.08, 14.2], [-2.08, 4.16, 15.67], [2.08, 4.16, 15.67], [0.0, 0.0, 17.14], [0.0, 4.16, 17.14], [0.0, 6.24, 18.61], [0.0, 2.08, 18.61], [2.08, 2.08, 20.08], [-2.08, 2.08, 20.08], [-2.08, 4.16, 21.55], [2.08, 4.16, 21.55], [0.0, 0.0, 23.03], [0.0, 4.16, 23.03], [0.0, 6.23, 24.54], [0.0, 2.09, 24.54], [2.08, 2.08, 26.06], [2.08, 6.24, 26.06], [-2.38, 4.16, 27.63], [2.39, 4.16, 27.63], [0.0, 4.15, 28.08], [-0.02, 2.09, 47.06], [4.15, 4.17, 47.07], [-2.1, 4.17, 47.06], [2.06, 6.25, 47.07], [4.14, 4.17, 44.97], [-2.1, 4.17, 44.95], [2.06, 6.26, 44.97], [-0.02, 2.09, 44.95], [-2.1, 4.18, 42.87], [2.06, 6.26, 42.85], [-0.02, 2.09, 42.87], [4.15, 4.18, 42.85], [-2.1, 2.1, 40.76], [-0.02, 2.1, 40.76], [-0.02, 0.01, 40.76], [-2.1, 4.18, 40.76], [-0.01, 2.09, 38.68], [-0.01, 0.01, 38.68], [-2.09, 4.17, 38.68], [-2.09, 2.09, 38.68], [-4.17, 4.17, 36.61], [-2.09, 4.17, 36.61], [-2.09, 2.09, 36.61], [-0.01, 2.09, 36.61], [-2.08, 4.16, 34.53], [2.08, 6.24, 34.54], [-0.0, 2.09, 34.54], [-0.0, 8.33, 34.55], [2.08, 6.24, 32.45], [-0.0, 2.1, 32.47], [0.0, 8.32, 32.49], [-2.06, 4.16, 32.45], [0.01, 2.02, 30.45], [0.01, 8.32, 30.51], [-2.14, 4.16, 30.28], [2.09, 6.23, 30.43], [2.06, 4.17, 47.06], [2.06, 2.09, 47.07], [-0.02, 6.25, 47.06], [-0.02, 4.17, 47.07], [2.06, 2.09, 44.97], [-0.02, 6.25, 44.95], [-0.02, 4.17, 44.97], [2.06, 4.17, 44.95], [-0.02, 6.26, 42.87], [-0.02, 4.17, 42.85], [2.06, 4.17, 42.87], [2.06, 2.09, 42.85], [-0.02, 4.18, 40.76], [2.06, 4.18, 40.76], [2.06, 2.1, 40.76], [-0.02, 6.26, 40.76], [2.07, 4.17, 38.68], [2.07, 2.09, 38.68], [-0.01, 6.25, 38.68], [-0.01, 4.17, 38.68], [-2.09, 6.25, 36.61], [-0.01, 6.25, 36.61], [-0.01, 4.17, 36.61], [2.07, 4.17, 36.61], [-0.0, 6.24, 34.54], [-0.0, 4.16, 34.53], [2.07, 4.16, 34.53], [-2.08, 6.24, 34.54], [0.0, 4.16, 32.44], [2.07, 4.16, 32.45], [-2.08, 6.24, 32.45], [-0.0, 6.22, 32.47], [2.15, 4.15, 30.28], [-2.08, 6.23, 30.43], [0.01, 6.29, 30.45], [0.01, 4.16, 30.3]], "largest_force_eV_per_A": 0.069}, "notes_on_the_results": {"warnings": ["InP's bare levels, and so the dipole, are those of its partly filled plane, and may be far from a real surface's. So may the line-up, where the crystals hardly bond."]}, "run_times": ["structure search with the learned potential PET-MAD and D3 (104 atoms): 126 s on 16 vCPUs (Intel Xeon).", "r²SCAN+rVV10 potentials and edges of a bulk crystal in our DFT code, 2 runs (2 to 4 atoms): 7 to 13 s each on 16 vCPUs (AMD EPYC, Intel Xeon).", "HSE06 band edges of a bulk crystal in our DFT code, 2 runs (2 to 4 atoms): 9 to 19 s each on 16 vCPUs (AMD EPYC, Intel Xeon).", "r²SCAN+rVV10 relaxation of a slab in our DFT code, 6 runs (32 to 104 atoms): 39 to 3,850 s each on 16 vCPUs (AMD EPYC, Intel Xeon).", "r²SCAN+rVV10 single point of a slab in our DFT code, 5 runs (32 to 104 atoms): 17 to 283 s each on 16 vCPUs (AMD EPYC, Intel Xeon)."]}